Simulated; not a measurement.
{"formula": "Y6NiPt", "space_group": "Pmc2_1", "property": "Bader charges", "method": {"name": "r²SCAN, with Bader's analysis of the density", "program": "our DFT code", "known_error": "In our tests on over 100 crystals, our DFT code's and VASP's mean charges of an element differed by 0.01 e in the median, and by about 0.3 e at most, in perchlorates, where our DFT code's match a calculation with all the electrons."}, "notes": ["Sites are numbered by element in the order of the structure's list, and are given only where an element's atoms differ by 0.05 e or more.", "A Bader charge is not an oxidation state: in a salt it's usually smaller, and in an alloy it also counts how the atoms share the space.", "Our own script averages the atoms' charges, and gives any maximum of the density on a bond between two like atoms of a non-metal or metalloid to those atoms.", "Electrons between the atoms, as in an electride, count as an atom's unless the density has a maximum there.", "The values leave out spin–orbit coupling."], "caution": "The crystal's structure or ground state is in some doubt; see the notes after the results.", "values": {"mean_charges_e": {"Y": 0.94, "Ni": -2.67, "Pt": -2.99}, "charges_of_unlike_sites_e": {"Y1": 1.0, "Y2": 1.18, "Y3": 0.85, "Y4": 0.89}, "mean_basin_volumes_Å3": {"Y": 24.1, "Ni": 34.4, "Pt": 40.1}}, "structure": {"cell": {"a": 9.825, "b": 6.4, "c": 6.978}, "sites": [["Y", "2a", 0, 0.1051, 0], ["Y", "2b", 0.5, 0.3893, 0.0669], ["Y", "4c", 0.1791, 0.431, 0.3667], ["Y", "4c", 0.3113, 0.07, 0.7093], ["Ni", "2a", 0, 0.3041, 0.654], ["Pt", "2b", 0.5, 0.192, 0.4206]], "relaxed_in": "r²SCAN", "starting_structure": "a guess, made by putting other elements into another crystal's structure, and relaxing or resizing it with learned potentials"}, "ground_state": {"method": "r²SCAN", "program": "our DFT code", "energy_above_hull_meV_per_atom": 3, "magnetic_order": "ferromagnetic"}, "notes_on_the_results": {"notes": ["The remaining notes are on the crystal's structure and ground state.", "DFT often gives a metal weak moments that the real one lacks, so this one's may not be real."]}, "run_times": {"this_property": ["Our DFT code, r²SCAN single point with Bader charges (16 atoms, 216 k-points, spin-polarised): 2.0 min on 16 vCPUs (AMD EPYC)."]}}